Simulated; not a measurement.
{"series": "Selective deposition: Mo(NtBu)₂(NMe₂)₂ [bis(tert-butylimido)bis(dimethylamido)molybdenum] on a layer of pyridine on each surface", "what_changes": "the surface", "about": "These values are gathered from the members' own records, and the series may have further members that aren't given here. A pair of members is compared in the methods that have both. The methods disagree on it if two put it in opposite orders, each by more than any stated margin, and it's otherwise too close to tell if one is within that margin. Signs are counted likewise. A percentage is null where the mean size is within the margin. Agreement between methods doesn't show that they're right.", "quantities": [{"quantity": "the whole precursor's adsorption energy on the full layer, in eV", "methods_and_checks": ["Plane-wave PAW DFT on slabs in the DFT code. Learned potentials proposed the structures, r²SCAN+rVV10 converged them, and any other method is a single point on those. Energies have no zero-point terms. Each member has the fastest of its searched reactions, by transition-state theory at 250 °C and 10 Pa, so the sort can change along the series. A product can fall back until its by-product leaves, or until a further step uses it up, which is assumed to take a second. An H atom that splits off an arriving molecule on a metal is assumed not to return. The layer is one packing in a small periodic cell, on an ideal slab, and a missing molecule repeats in every cell. A real layer has a range of gaps, and boundaries and dirt, and can spread aside to make room. A co-reactant can also change it, as by hydrolysing a silane's remaining ligands. So these numbers don't say whether a real film grows. No barrier in a layer has been checked against a measurement. Forty cases on layers were searched again, from another seed and with twice the effort. In r²SCAN+rVV10, 76 bound states moved by 0.06 eV on average (5% of the binding), and three were lower by 0.2 to 0.9 eV. 126 reactions' tops moved by 0.15 eV (13% of their mean distance from the gas's level): 12 were lower by 0.2 to 1.3 eV, and 14 higher by 0.2 to 1.0. So the fastest rate at 250 °C moved over a hundredfold on 17 of 75 faces. Both searches share their potentials and their rules for sites, and can miss the same path. These are calculated steps on ideal slabs, and no forecast of whether or where a film grows, even where the methods agree. A rule that we built on such steps called 22 of 50 published cases of selective deposition rightly (44%), where always saying “no selectivity” gets 25."], "members": [{"member": "bare Mo(110)", "r²SCAN+rVV10": -0.79, "rev-vdW-DF2": -0.65, "optB88-vdW": -0.98}, {"member": "bare TiN(100)", "r²SCAN+rVV10": -0.71, "rev-vdW-DF2": -0.6, "optB88-vdW": -0.96}, {"member": "bare W(110)", "r²SCAN+rVV10": -0.74, "rev-vdW-DF2": -0.62, "optB88-vdW": -0.97}], "agreement": {"margin": 0.1, "all methods": {"on_each_member's_sign": {"agree": 3, "disagree": 0}, "on_each_pair's_order": {"agree": 0, "disagree": 0, "too_close_to_tell": 3}}, "rev-vdW-DF2 against r²SCAN+rVV10": {"on_each_member's_sign": {"agree": 3, "disagree": 0}, "on_each_pair's_order": {"agree": 0, "disagree": 0, "too_close_to_tell": 3}, "mean_difference": 0.123, "mean_absolute_difference_as_percent_of_the_mean_size": 16.5, "mean_absolute_difference_in_changes_between_members_as_percent_of_their_mean_size": null}, "optB88-vdW against r²SCAN+rVV10": {"on_each_member's_sign": {"agree": 3, "disagree": 0}, "on_each_pair's_order": {"agree": 0, "disagree": 0, "too_close_to_tell": 3}, "mean_difference": -0.223, "mean_absolute_difference_as_percent_of_the_mean_size": 29.9, "mean_absolute_difference_in_changes_between_members_as_percent_of_their_mean_size": null}}}, {"quantity": "the energy of the fastest reaction's top on the full layer, from the reactants, in eV", "methods_and_checks": ["Plane-wave PAW DFT on slabs in the DFT code. Learned potentials proposed the structures, r²SCAN+rVV10 converged them, and any other method is a single point on those. Energies have no zero-point terms. Each member has the fastest of its searched reactions, by transition-state theory at 250 °C and 10 Pa, so the sort can change along the series. A product can fall back until its by-product leaves, or until a further step uses it up, which is assumed to take a second. An H atom that splits off an arriving molecule on a metal is assumed not to return. The layer is one packing in a small periodic cell, on an ideal slab, and a missing molecule repeats in every cell. A real layer has a range of gaps, and boundaries and dirt, and can spread aside to make room. A co-reactant can also change it, as by hydrolysing a silane's remaining ligands. So these numbers don't say whether a real film grows. No barrier in a layer has been checked against a measurement. Forty cases on layers were searched again, from another seed and with twice the effort. In r²SCAN+rVV10, 76 bound states moved by 0.06 eV on average (5% of the binding), and three were lower by 0.2 to 0.9 eV. 126 reactions' tops moved by 0.15 eV (13% of their mean distance from the gas's level): 12 were lower by 0.2 to 1.3 eV, and 14 higher by 0.2 to 1.0. So the fastest rate at 250 °C moved over a hundredfold on 17 of 75 faces. Both searches share their potentials and their rules for sites, and can miss the same path. These are calculated steps on ideal slabs, and no forecast of whether or where a film grows, even where the methods agree. A rule that we built on such steps called 22 of 50 published cases of selective deposition rightly (44%), where always saying “no selectivity” gets 25."], "members": [{"member": "bare Mo(110)", "note": "Mo(NtBu)₂(NMe₂)₂ → Mo(NtBu)₂(NMe₂)* + NMe₂*. Its top is a constrained structure, and no saddle.", "r²SCAN+rVV10": 3.82, "rev-vdW-DF2": 3.94, "optB88-vdW": 3.57}, {"member": "bare TiN(100)", "note": "Mo(NtBu)₂(NMe₂)₂ → Mo(NtBu)₂(NMe₂)* + NMe₂*. Its top is a constrained structure, and no saddle.", "r²SCAN+rVV10": 3.32, "rev-vdW-DF2": 3.64, "optB88-vdW": 3.23}, {"member": "bare W(110)", "note": "[C₅H₄N]* + Mo(NtBu)₂(NMe₂)₂ → NMe₂* + [C₅H₄N]Mo(NtBu)₂(NMe₂)*, where the inhibitor's group is in square brackets. Its top is a constrained structure, and no saddle.", "r²SCAN+rVV10": 4.43, "rev-vdW-DF2": 5.02, "optB88-vdW": 5.06}], "agreement": {"margin": 0.1, "all methods": {"on_each_member's_sign": {"agree": 3, "disagree": 0}, "on_each_pair's_order": {"agree": 3, "disagree": 0}}, "rev-vdW-DF2 against r²SCAN+rVV10": {"on_each_member's_sign": {"agree": 3, "disagree": 0}, "on_each_pair's_order": {"agree": 3, "disagree": 0}, "mean_difference": 0.343, "mean_absolute_difference_as_percent_of_the_mean_size": 8.9, "mean_absolute_difference_in_changes_between_members_as_percent_of_their_mean_size": 42.3}, "optB88-vdW against r²SCAN+rVV10": {"on_each_member's_sign": {"agree": 3, "disagree": 0}, "on_each_pair's_order": {"agree": 3, "disagree": 0}, "mean_difference": 0.0967, "mean_absolute_difference_as_percent_of_the_mean_size": 8.4, "mean_absolute_difference_in_changes_between_members_as_percent_of_their_mean_size": 79.3}}}, {"quantity": "the whole precursor's adsorption energy on the layer with one molecule missing, in eV", "methods_and_checks": ["Plane-wave PAW DFT on slabs in the DFT code. Learned potentials proposed the structures, r²SCAN+rVV10 converged them, and any other method is a single point on those. Energies have no zero-point terms. Each member has the fastest of its searched reactions, by transition-state theory at 250 °C and 10 Pa, so the sort can change along the series. A product can fall back until its by-product leaves, or until a further step uses it up, which is assumed to take a second. An H atom that splits off an arriving molecule on a metal is assumed not to return. The layer is one packing in a small periodic cell, on an ideal slab, and a missing molecule repeats in every cell. A real layer has a range of gaps, and boundaries and dirt, and can spread aside to make room. A co-reactant can also change it, as by hydrolysing a silane's remaining ligands. So these numbers don't say whether a real film grows. No barrier in a layer has been checked against a measurement. Forty cases on layers were searched again, from another seed and with twice the effort. In r²SCAN+rVV10, 76 bound states moved by 0.06 eV on average (5% of the binding), and three were lower by 0.2 to 0.9 eV. 126 reactions' tops moved by 0.15 eV (13% of their mean distance from the gas's level): 12 were lower by 0.2 to 1.3 eV, and 14 higher by 0.2 to 1.0. So the fastest rate at 250 °C moved over a hundredfold on 17 of 75 faces. Both searches share their potentials and their rules for sites, and can miss the same path. These are calculated steps on ideal slabs, and no forecast of whether or where a film grows, even where the methods agree. A rule that we built on such steps called 22 of 50 published cases of selective deposition rightly (44%), where always saying “no selectivity” gets 25."], "members": [{"member": "bare Mo(110)", "r²SCAN+rVV10": -0.86, "rev-vdW-DF2": -0.79, "optB88-vdW": -1.15}, {"member": "bare TiN(100)", "r²SCAN+rVV10": -0.73, "rev-vdW-DF2": -0.62, "optB88-vdW": -0.97}, {"member": "bare W(110)", "r²SCAN+rVV10": -0.95, "rev-vdW-DF2": -0.8, "optB88-vdW": -1.16}], "agreement": {"margin": 0.1, "all methods": {"on_each_member's_sign": {"agree": 3, "disagree": 0}, "on_each_pair's_order": {"agree": 2, "disagree": 0, "too_close_to_tell": 1}}, "rev-vdW-DF2 against r²SCAN+rVV10": {"on_each_member's_sign": {"agree": 3, "disagree": 0}, "on_each_pair's_order": {"agree": 2, "disagree": 0, "too_close_to_tell": 1}, "mean_difference": 0.11, "mean_absolute_difference_as_percent_of_the_mean_size": 13.0, "mean_absolute_difference_in_changes_between_members_as_percent_of_their_mean_size": 36.4}, "optB88-vdW against r²SCAN+rVV10": {"on_each_member's_sign": {"agree": 3, "disagree": 0}, "on_each_pair's_order": {"agree": 2, "disagree": 0, "too_close_to_tell": 1}, "mean_difference": -0.247, "mean_absolute_difference_as_percent_of_the_mean_size": 29.1, "mean_absolute_difference_in_changes_between_members_as_percent_of_their_mean_size": 36.4}}}, {"quantity": "the energy of the fastest reaction's top on the layer with one molecule missing, from the reactants, in eV", "methods_and_checks": ["Plane-wave PAW DFT on slabs in the DFT code. Learned potentials proposed the structures, r²SCAN+rVV10 converged them, and any other method is a single point on those. Energies have no zero-point terms. Each member has the fastest of its searched reactions, by transition-state theory at 250 °C and 10 Pa, so the sort can change along the series. A product can fall back until its by-product leaves, or until a further step uses it up, which is assumed to take a second. An H atom that splits off an arriving molecule on a metal is assumed not to return. The layer is one packing in a small periodic cell, on an ideal slab, and a missing molecule repeats in every cell. A real layer has a range of gaps, and boundaries and dirt, and can spread aside to make room. A co-reactant can also change it, as by hydrolysing a silane's remaining ligands. So these numbers don't say whether a real film grows. No barrier in a layer has been checked against a measurement. Forty cases on layers were searched again, from another seed and with twice the effort. In r²SCAN+rVV10, 76 bound states moved by 0.06 eV on average (5% of the binding), and three were lower by 0.2 to 0.9 eV. 126 reactions' tops moved by 0.15 eV (13% of their mean distance from the gas's level): 12 were lower by 0.2 to 1.3 eV, and 14 higher by 0.2 to 1.0. So the fastest rate at 250 °C moved over a hundredfold on 17 of 75 faces. Both searches share their potentials and their rules for sites, and can miss the same path. These are calculated steps on ideal slabs, and no forecast of whether or where a film grows, even where the methods agree. A rule that we built on such steps called 22 of 50 published cases of selective deposition rightly (44%), where always saying “no selectivity” gets 25."], "members": [{"member": "bare Mo(110)", "note": "Mo(NtBu)₂(NMe₂)₂ → Mo(NtBu)₂(NMe₂)* + NMe₂*. Its top is a constrained structure, and no saddle.", "r²SCAN+rVV10": 1.39, "rev-vdW-DF2": 1.66, "optB88-vdW": 1.25}, {"member": "bare TiN(100)", "note": "Mo(NtBu)₂(NMe₂)₂ → Mo(NtBu)₂(NMe₂)* + NMe₂*. Its top is a constrained structure, and no saddle. Its product has a MoC₁₀H₂₄N₃ with no bond to the face or the layer. Whether that would stay wasn't calculated.", "r²SCAN+rVV10": 0.56, "rev-vdW-DF2": 0.82, "optB88-vdW": 0.36}, {"member": "bare W(110)", "note": "[C₅H₄N]* + Mo(NtBu)₂(NMe₂)₂ → NMe₂* + [C₅H₄N]Mo(NtBu)₂(NMe₂)*, where the inhibitor's group is in square brackets.", "r²SCAN+rVV10": 1.55, "rev-vdW-DF2": 1.92, "optB88-vdW": 1.63}], "agreement": {"margin": 0.1, "all methods": {"on_each_member's_sign": {"agree": 3, "disagree": 0}, "on_each_pair's_order": {"agree": 3, "disagree": 0}}, "rev-vdW-DF2 against r²SCAN+rVV10": {"on_each_member's_sign": {"agree": 3, "disagree": 0}, "on_each_pair's_order": {"agree": 3, "disagree": 0}, "mean_difference": 0.3, "mean_absolute_difference_as_percent_of_the_mean_size": 25.7, "mean_absolute_difference_in_changes_between_members_as_percent_of_their_mean_size": 11.1}, "optB88-vdW against r²SCAN+rVV10": {"on_each_member's_sign": {"agree": 3, "disagree": 0}, "on_each_pair's_order": {"agree": 3, "disagree": 0}, "mean_difference": -0.0867, "mean_absolute_difference_as_percent_of_the_mean_size": 12.0, "mean_absolute_difference_in_changes_between_members_as_percent_of_their_mean_size": 28.3}}}]}